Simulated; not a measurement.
{"property": "nucleation of a metal on a surface: a small cluster, flat against heaped", "metal": "Cu", "atoms": 3, "substrate": "α-cristobalite SiO₂(101) with 2.4 OSiMe₃ and 2.4 OH per nm²", "series": ["Cu clusters on α-cristobalite SiO₂(101) with 2.4 OSiMe₃ and 2.4 OH per nm², by the number of atoms", "Clusters of 3 atoms on α-cristobalite SiO₂(101) with 2.4 OSiMe₃ and 2.4 OH per nm², by the metal", "Clusters of 3 Cu atoms, by the substrate"], "slab": "The slab was cut from the bulk crystal, with two sheets of tetrahedra. Its lowest layers are held at the bulk's places, and their cut bonds are capped with H. Its top was annealed with the learned potential PET-MAD-S 1.6, and r²SCAN+rVV10 then chose among several forms. SiMe₃ took the place of H in half of the silanols. Its cell has 160 atoms. The groups are crowded, and this is one of several ways to place them.", "method": "Plane-wave PAW DFT, with a dipole correction, a 2×2 k-mesh and 0.03 eV of Gaussian smearing, from which the energies are extrapolated to none. r²SCAN+rVV10 (cutoff 570 eV) chose the structures. PBEsol (510 eV) and rev-vdW-DF2 (510 eV) relaxed those again wherever they give a value, with no wider search. All are on r²SCAN+rVV10's lattice. In the DFT code each final energy had a search for lower electronic states with collinear spins, which doesn't try every magnetic order. There is no spin–orbit, zero-point or thermal term, and no vibrations were calculated. The free atom is in each method's lowest state, which needn't be the real atom's.", "search": "The learned potentials PET-MAD-S v1.6.0 and PET-OMat-S v1.0.0 (with D3) and a third one relaxed 474 random, grown and altered starts, some of them as deep as the lone adatom, and any that split or came within 4.3 Å of its periodic image was dropped. r²SCAN+rVV10 at 450 eV on a 1×1 k-mesh shifted off Γ began to relax 23 of their low structures, and went on with 9, of which 4 had the full settings. A potential also chose some of the relaxations' steps, but every structure here ends on DFT's own forces (at most 0.06 eV/Å, or 0.08 in the other relaxed methods).", "definitions": "A cluster is heaped if an atom sits on top of others, or stands over 1.2 Å above one and clearly further from the slab, so an upright one counts. Any other is called flat, and can be tilted, puckered or even three-dimensional. Either may be a saddle. One under which a bond of the slab has parted counts apart, as reacted. Reactions, alloying and defects weren't searched for. But for their difference, the energies are of the lower of flat and heaped, and a positive binding is a gain.", "known_errors": "This method missed our own marks against measurements. In r²SCAN+rVV10, dimers' binding on metals had a median error of 47% (0.09 eV; always guessing the measured median gives 34%), too strong in 6 of 14, with the right sign in 10 of 11 changes over 0.1 eV. Lone atoms' binding, nearly all on metals, had a median error of 26% (0.53 eV; always guessing the measured median gives 15%), too strong in 21 of 26, with the right sign in 48 of 62 changes over 0.1 eV. Whether the flat cluster of six is the lower gave the observed wetting in 50 of 59 pairs, and wrongly said 'wets' in 9 and 'does not wet' in 0, while guessing that metals alone are wetted gets 50. No nitride, silica or passivated face was among these. A search of twice the effort from another seed, on 25 random pairs of this sort, ended over 0.1 eV lower for 8 of 129 structures and as much higher for 1 (by at most 1.2 eV, or 11% of that one's binding against free atoms). It found 6 forms that the first hadn't, and missed 3. With a denser mesh (and a metal one layer thicker) or a wider sheet, the binding per atom of 12 clusters of four against free atoms moved by at most 0.09 eV (2%). Heaped less flat moved by at most 0.11 eV (10% of its mean size), but for one case whose new search missed the lowest heap, by 2.0 eV.", "doubts": ["Some of these results are doubtful; see the notes after them."], "note": "Its flat form's atoms differ in height by 0.9 Å, so that form isn't a level layer.", "energies_eV": {"heaped less flat, for the whole cluster (positive if flat is lower)": {"r²SCAN+rVV10": -0.29, "PBEsol": -0.18, "rev-vdW-DF2": -0.26}, "binding per atom, against lone adatoms": {"r²SCAN+rVV10": 1.23, "PBEsol": 1.32, "rev-vdW-DF2": 1.16}, "binding of the last atom, against a lone adatom": {"r²SCAN+rVV10": 1.15, "PBEsol": 1.14, "rev-vdW-DF2": 1.07}, "energy per atom over the bulk metal": {"r²SCAN+rVV10": 2.19, "PBEsol": 2.19, "rev-vdW-DF2": 1.97}, "binding per atom, against free atoms": {"r²SCAN+rVV10": 1.95, "PBEsol": 1.89, "rev-vdW-DF2": 1.63}}, "agreement_on_the_sign": {"heaped less flat, for the whole cluster (positive if flat is lower)": "all 3 methods agree", "binding per atom, against lone adatoms": "all 3 methods agree"}, "reacted_over_the_lowest_intact_in_r²SCAN+rVV10_eV": -0.92, "structures_in_r²SCAN+rVV10": {"surface_cell_ang": [[12.86, 0.0], [-2.05, 12.69]], "flat": {"shape": "planar", "raised_atoms": 0, "distances_between_neighbours_ang": [2.25, 2.32, 2.36], "each_atom's_nearest_in_the_slab_ang": ["H 2.68, O 2.84", "H 1.86, H 1.97, C 2.19", "H 1.87, H 1.92, C 2.25"], "heights_over_the_clean_slab's_highest_atom_but_H_ang": [-1.63, -1.39, -0.73], "largest_move_of_a_slab_atom_but_H_ang": 0.65, "bader_charge_e": 0.13, "atoms'_Hirshfeld_moments_muB": [0.3, 0.2, 0.2], "moment_of_the_cell_muB": 1.0, "highest_filled_and_lowest_empty_level_on_the_mesh_from_the_vacuum_eV": [-2.89, -2.04], "binding_within_the_cluster_lifted_off_and_frozen_eV": 3.97, "binding_of_that_frozen_cluster_to_the_slab_eV": 1.58, "distance_to_its_periodic_image_ang": 10.7, "atoms_from_its_middle_ang": ["Cu -1.13 0.67 -0.38", "Cu 0.08 -1.29 -0.14", "Cu 1.05 0.62 0.52"], "nearest_slab_atoms_ang": ["H -0.31 -2.97 0.57", "H 2.60 1.64 0.37", "H 1.40 2.11 1.69", "H 0.52 -2.96 -1.08", "C -0.26 -3.43 -0.45", "H 1.84 -0.34 -1.34", "C 2.25 2.45 1.05", "H -1.23 -3.38 -0.93", "H -0.61 3.23 0.18", "O -1.73 2.87 -2.07", "H -2.49 -2.05 1.26", "O 2.35 -0.08 -2.15", "H 3.08 2.60 1.73", "H -4.26 0.76 -0.21", "O -0.83 0.92 -3.51"]}, "heaped": {"shape": "planar", "raised_atoms": 1, "distances_between_neighbours_ang": [2.26, 2.32, 2.33], "each_atom's_nearest_in_the_slab_ang": ["O 2.03", "H 2.79, H 3.07", "H 1.92, C 2.24"], "heights_over_the_clean_slab's_highest_atom_but_H_ang": [-2.08, 0.12, -1.56], "largest_move_of_a_slab_atom_but_H_ang": 0.47, "bader_charge_e": 0.1, "atoms'_Hirshfeld_moments_muB": [0.1, 0.5, 0.1], "moment_of_the_cell_muB": 1.0, "highest_filled_and_lowest_empty_level_on_the_mesh_from_the_vacuum_eV": [-3.26, -2.24], "binding_within_the_cluster_lifted_off_and_frozen_eV": 3.96, "binding_of_that_frozen_cluster_to_the_slab_eV": 1.87, "distance_to_its_periodic_image_ang": 10.7, "atoms_from_its_middle_ang": ["Cu -0.08 0.95 -0.91", "Cu -0.32 0.25 1.29", "Cu 0.40 -1.20 -0.39"], "nearest_slab_atoms_ang": ["H 0.73 -2.89 0.45", "O -0.77 2.45 -2.10", "C 0.71 -3.41 -0.54", "H 1.46 -2.98 -1.23", "H 2.10 -0.22 -1.67", "H -0.29 -3.36 -0.98", "H 0.23 3.10 0.27", "H -1.11 3.28 -1.76", "H -1.71 -2.17 1.21", "O 0.02 0.71 -3.78", "Si -0.84 2.06 -3.71", "O 2.93 -0.48 -2.13", "O -1.06 -1.67 -3.17", "H 2.65 1.46 0.79"]}, "reacted": {"shape": "a line", "distances_between_neighbours_ang": [2.3, 2.56], "each_atom's_nearest_in_the_slab_ang": ["H 1.56, O 1.93", "H 1.57, O 1.85", "O 1.95"], "heights_over_the_clean_slab's_highest_atom_but_H_ang": [-2.05, -2.02, -1.81], "slab_bonds_parted": {"H–O": 1}, "largest_move_of_a_slab_atom_but_H_ang": 0.7, "bader_charge_e": 1.02, "atoms'_Hirshfeld_moments_muB": [0.0, 0.0, 0.7], "moment_of_the_cell_muB": 1.0, "highest_filled_and_lowest_empty_level_on_the_mesh_from_the_vacuum_eV": [-3.59, -2.18], "distance_to_its_periodic_image_ang": 9.1, "atoms_from_its_middle_ang": ["Cu -1.59 1.76 -0.09", "Cu 0.08 0.18 -0.06", "Cu 1.50 -1.94 0.15"], "nearest_slab_atoms_ang": ["H -0.81 0.94 0.98", "O 1.15 -0.68 -1.30", "O -2.65 2.63 -1.44", "H -2.26 3.80 0.92", "H 2.33 0.20 1.18", "H -2.98 3.53 -1.31", "H -3.69 -0.11 -0.41", "H 2.44 1.72 0.28", "H -1.62 -2.23 0.16", "O -1.86 0.62 -2.86", "Si 1.09 -1.21 -2.81", "Si -2.67 1.99 -2.99", "H 4.13 -3.18 -1.04", "O 1.92 -2.60 -2.91", "C 2.90 1.13 1.07", "H 0.34 -4.67 1.30", "O 1.05 3.45 -0.71", "H -0.54 4.02 2.02", "H -4.04 3.77 0.71", "C -3.21 4.30 1.19", "H -1.98 -1.66 1.78"]}}, "lone_adatom": {"binding_against_the_free_atom_eV": {"r²SCAN+rVV10": 0.72, "PBEsol": 0.57, "rev-vdW-DF2": 0.46}, "in_r²SCAN+rVV10": {"each_atom's_nearest_in_the_slab_ang": ["O 2.06, H 2.36"], "heights_over_the_clean_slab's_highest_atom_but_H_ang": [-2.12], "largest_move_of_a_slab_atom_but_H_ang": 0.41, "bader_charge_e": 0.11, "atoms'_Hirshfeld_moments_muB": [0.6], "moment_of_the_cell_muB": 1.0, "highest_filled_and_lowest_empty_level_on_the_mesh_from_the_vacuum_eV": [-3.82, -2.35]}}, "free_atom's_unpaired_electrons": {"r²SCAN+rVV10": 1.0, "PBEsol": 1.0, "rev-vdW-DF2": 1.0, "HSE06+D3(BJ)": 1.0}, "bulk_metal_cohesive_energy_eV": {"r²SCAN+rVV10": 4.14, "PBEsol": 4.08, "rev-vdW-DF2": 3.6}, "clean_slab_in_r²SCAN+rVV10": {"band_edges_from_the_vacuum_on_a_2x2_mesh_through_Gamma_eV": [-6.86, -0.93]}, "other_runs": "Those of the lone adatom, the clean slab and the other references are in this pair's record of two atoms, and each smaller cluster's in its own.", "notes_on_the_results": {"doubts": ["The lone adatom lies 2.1 Å below the slab's highest atom but H, and so in the surface or a hollow of it.", "Under the flat cluster of 2, a slab atom over 4.5 Å away moved by 1.3 Å, so its energy may include a change of the surface itself.", "An atom of the flat cluster of 2 lies 2.1 Å below the slab's highest atom but H, and so in the surface or a hollow of it.", "Under the flat cluster, a slab atom over 4.5 Å away moved by 0.7 Å, so its energy may include a change of the surface itself.", "An atom of the flat cluster lies 1.6 Å below the slab's highest atom but H, and so in the surface or a hollow of it.", "Under the heaped cluster, a slab atom over 4.5 Å away moved by 0.5 Å, so its energy may include a change of the surface itself.", "An atom of the heaped cluster lies 2.1 Å below the slab's highest atom but H, and so in the surface or a hollow of it.", "With 3 Cu a reacted structure lies lower in r²SCAN+rVV10, so the intact ones that the energies use are only metastable."]}, "run_times": ["relaxations with a learned potential, and not DFT, 4 runs (163 atoms): 1 to 21 s each on one shared H100.", "search for a cluster's structures on the learned potential PET-MAD-S v1.6.0 (163 atoms): 1,751 s on 8 vCPUs (AMD EPYC).", "search for a cluster's structures on the learned potential PET-OMat-S v1.0.0 (163 atoms): 1,633 s on 8 vCPUs (AMD EPYC).", "r²SCAN+rVV10 points of a first look at a cluster, in the DFT code, 7 runs (163 atoms): 109 to 170 s each on 8 vCPUs (AMD EPYC, Intel Xeon).", "r²SCAN+rVV10 points of a first look at a cluster (first steps chosen on PET-MAD-S v1.6.0, corrected to them), in the DFT code, 9 runs (163 atoms): 134 to 439 s each on 8 vCPUs (AMD EPYC, Intel Xeon).", "r²SCAN+rVV10 points of a first look at a cluster (first steps chosen on PET-OMat-S v1.0.0, corrected to them), in the DFT code, 7 runs (163 atoms): 134 to 472 s each on 8 vCPUs (AMD EPYC, Intel Xeon).", "r²SCAN+rVV10 points that relax a cluster, in the DFT code, 4 runs (163 atoms): 290 to 807 s each on 8 vCPUs (AMD EPYC).", "r²SCAN+rVV10 points that relax a cluster (first steps chosen on PET-MAD-S v1.6.0, corrected to them), in the DFT code, 5 runs (163 atoms): 123 to 688 s each on 8 vCPUs (AMD EPYC, Intel Xeon).", "r²SCAN+rVV10 points that relax a cluster, with the search for lower states, in the DFT code, 3 runs (163 atoms): 322 to 1,013 s each on 16 vCPUs (AMD EPYC, Intel Xeon).", "search for a cluster's structures at the lone adatom's depth, on the learned potential PET-MAD-S v1.6.0 (163 atoms): 275 s on 16 vCPUs (Intel Xeon).", "search for a cluster's structures at the lone adatom's depth, on the learned potential PET-OMat-S v1.0.0 (163 atoms): 536 s on 16 vCPUs (AMD EPYC).", "r²SCAN+rVV10 points that relax a cluster, with the search for lower states (first steps chosen on PET-MAD-S v1.6.0, corrected to them), in the DFT code (163 atoms): 845 s on 16 vCPUs (Intel Xeon).", "PBEsol points that relax a cluster, with the search for lower states, in the DFT code, 2 runs (163 atoms): 369 to 1,504 s each on 16 vCPUs (AMD EPYC, Intel Xeon).", "rev-vdW-DF2 points that relax a cluster, with the search for lower states, in the DFT code, 2 runs (163 atoms): 328 to 418 s each on 16 vCPUs (AMD EPYC).", "r²SCAN+rVV10 single points of a cluster lifted off its slab, with the search for lower states, in the DFT code, 2 runs (3 atoms): 45 to 68 s each on 8 vCPUs (AMD EPYC)."]}